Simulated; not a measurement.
{"material": "Pnma CoB(001) on I-42m Cu₂HgSiTe₄(001)", "family": "metals on semiconductors and insulators", "design": {"substrate": "Cu2HgSiTe4", "film": "CoB", "fit": 1}, "method": "One abrupt interface between two stoichiometric slabs in vacuum, at 0 K, with the film strained to the substrate. Indices are on the axes of each space group's standard setting. Each crystal was relaxed beforehand in r²SCAN+rVV10 in VASP. The learned potential PET-MAD ranked its faces and endings, and with D3 chose the arrangement, and but for magnetic metals and some other magnets set the film's thinning and inner displacements and each slab's far face, which DFT holds as they are. r²SCAN+rVV10 in our DFT code (PAW, 480 eV, dipole correction) relaxed up to 6 Å on each side of the interface, and the same atoms of each slab alone, for up to three pairs of endings. The values are those of the pair with the highest work of separation less the cost of its two cuts, which is the potential's less what the bare slabs gain in DFT. Band edges are those of the unstrained bulk crystals in HSE06, plus any spin–orbit shift from r²SCAN in VASP, lined up by the atoms' potentials in each slab's middle, and followed to the interface along any field there.", "check_against_measurements": {"summary": "The barriers were compared with published measurements on 249 pairs, whatever face was measured and with a pair's two barriers related by its measured gap, and were 0.45 eV off for electrons and 0.53 for holes (root mean square), with the largest misses on wide gaps. Their differences between two substrates under one metal beat predicting none, though for electrons only narrowly without the gaps of over 5 eV, but those between two metals on one substrate didn't: they were 0.44 eV off against 0.38, though 70% of those measured at 0.2 eV or more had the right sign. The works were compared with those of 62 pairs, mostly from liquid drops on ceramics or glass and then raised by 28% (the median by which the solid metals' calculated surface energies exceed their liquids' measured surface tensions), and were 0.76 J/m² too high on average, most of all on nitrides, SiC and diamond, and their differences were worse than predicting none (1.04 against 0.54 J/m²). The dipole is unchecked. Where two metals' barriers were calculated to differ by 0.65 eV or more, the measured difference was typically a third of that, so a ranking of metals is the calculation's, and may not hold in real contacts. The 25 electron barriers that were calculated at 0.6 eV or less, with 1.5 eV or more for holes, were 0.5 eV too low on average. About a fifth of the library was added after this comparison: most of its magnets, ordered alloys and semimetals, every crystal of over 24 atoms, and those with Pr, Nd or a noble gas. Eleven electron barriers with those metals, seven of them Cr's, were then 0.77 eV off, or 0.43 without Cr on BN, which was 2.2 eV too low. Three more were stopped unfinished.", "properties": {"electron barrier": {"bar": "missed, with an error in a change of substrate of 0.63 eV, against a bar of 0.40 and 1.31 for predicting no change", "least_change_taken_as_resolved": "0.65 eV"}, "hole barrier": {"bar": "missed, with an error in a change of substrate of 0.80 eV, against a bar of 0.40 and 1.71 for predicting no change", "least_change_taken_as_resolved": "0.8 eV"}}, "failed": {"a barrier's change between two metals on one substrate": "an error of 0.44 eV, against a bar of 0.40 and 0.38 for predicting no change", "work of separation": "an error in a change of 1.04 J/m², against a bar of 0.45 and 0.54 for predicting no change"}}, "warnings": ["Spin–orbit coupling may close or invert Cu₂HgSiTe₄'s gap, which these edges don't allow for, so they may be out by a few tenths of an eV.", "Nothing tests how far the two crystals would react in time, or whether this interface could be grown. Other faces, endings or oxygen contents can give very different values."], "caution": "Some of these results are doubtful; see the notes after them.", "substrate": {"formula": "Cu2HgSiTe4", "space_group": "I-42m", "lattice_lengths_A": [6.121, 6.121, 11.793], "face": "(001)", "cells_in_the_ending": 1, "outer_planes_before_relaxing": "Cu, Te₂ at 1.4 Å, HgSi at 2.9 Å (the cut goes through a plane of Cu₂, and leaves it partly filled, with Cu)", "on_the_relaxed_bare_face": "each element's outermost atom lies at a depth of 0.0 Å for Cu, 0.0 Å for Te, 1.6 Å for Hg and 1.7 Å for Si", "hse06_gap_eV": 0.69, "r2scan_rvv10_gap_without_spin_orbit_coupling_eV": 0.3, "spin_orbit_coupling_included": true, "bare_ionisation_energy_eV": 4.79, "bare_electron_affinity_eV": 4.1}, "film": {"formula": "CoB", "space_group": "Pnma", "lattice_lengths_A": [5.106, 3.041, 3.88], "face": "(001)", "cells_in_the_ending": 1, "outer_planes_before_relaxing": "CoB, CoB at 1.0 Å, CoB at 1.9 Å, CoB at 2.9 Å", "on_the_relaxed_bare_face": "each element's outermost atom lies at a depth of 0.0 Å for Co and 0.0 Å for B", "note": "The lattice lengths are the unstrained crystal's, and the bare levels the strained film's.", "bare_work_function_eV": 4.85}, "fit": "7 cells of CoB(001) on 3 of Cu₂HgSiTe₄(001), with [1-10] along [100], in 112.4 Å² and 264 atoms; the film is strained by +4.8% and −1.3% in the plane and −1.0% along its normal", "values": {"electron_barrier_eV": 0.37, "hole_barrier_eV": 0.32, "work_of_separation_J_per_m2": 1.41, "shortest_distance_across_A": 1.98, "interface_dipole_eV": 0.38}, "standard_errors": {}, "definitions": {"electron_barrier_eV": "The substrate's conduction edge less the Fermi level.", "hole_barrier_eV": "The Fermi level less the substrate's valence edge.", "work_of_separation_J_per_m2": "The energy to part the interface into two relaxed slabs, with the film still strained.", "shortest_distance_across_A": "The shortest distance between an atom of the substrate and one of the film.", "interface_dipole_eV": "How far joining raises the film's levels against the substrate's, from where a common vacuum level puts them."}, "search": ["the learned potential PET-MAD, with D3's dispersion, relaxed 32 placings of 2 pairs of endings, and has a work of separation of 1.47 J/m² for this one", "Cu₂HgSiTe₄ ends, before relaxing and in one cell of its face, in Cu, Te₂ at 1.4 Å, HgSi at 2.9 Å (the cut goes through a plane of Cu₂, and leaves it partly filled, with Cu)", "CoB ends, before relaxing and in one cell of its face, in CoB, CoB at 1.0 Å, CoB at 1.9 Å, CoB at 2.9 Å"], "other_endings": ["in the same DFT with CoB ending in another arrangement of the same planes, which ranks 0.06 J/m² behind: electron barrier 0.28 eV, hole barrier 0.41 eV, dipole +0.79 eV and work of separation 1.38 J/m², with a bare work function of 5.17 eV for CoB and B–Cu nearest across (its joined cell's furthest atom, of Te, moved 1.91 Å; less sure, for a rearranged joined cell and a rearranged bare slab)"], "bonding": "shortest distance across 1.98 Å (B–Cu, the film's atom first); contacts within 1.17 times their covalent radii and 0.7 Å of both atoms' shortest: B–Cu 4.4 per nm² at 1.98–2.36 Å, B–Te 0.9 per nm² at 2.38 Å, Co–Cu 6.2 per nm² at 2.42–2.67 Å, Co–Te 5.3 per nm² at 2.50–2.88 Å, Co–Hg 0.9 per nm² at 2.62 Å", "structure": {"cell_A": [[6.121, 0.0, 0.0], [0.0, 18.364, 0.0], [0.0, 0.0, 48.0]], "symbols": "Cu Te Te Hg Si Te Te Cu Cu Te Te Hg Si Te Te Cu Cu Te Te Hg Si Te Te Cu Cu Te Te Hg Si Te Te Cu Cu Te Te Hg Si Te Te Cu Cu Te Te Hg Si Te Te Cu Cu Te Te Hg Si Te Te Cu Cu Te Te Hg Si Te Te Cu Cu Te Te Hg Si Te Te Cu Cu Te Te Hg Si Te Te Cu Cu Te Te Hg Si Te Te Cu Cu Te Te Hg Si Te Te Cu B Co Co B B Co Co B B Co Co B B Co Co B B Co Co B B Co Co B B Co Co B B Co Co B B Co Co B B Co Co B B Co Co B B Co Co B B Co Co B B Co Co B B Co Co B B Co Co B B Co Co B B Co Co B B Co Co B B Co Co B B Co Co B B Co Co B B Co Co B B Co Co B B Co Co B B Co Co B B Co Co B B Co Co B B Co Co B B Co Co B B Co Co B B Co Co B B Co Co B B Co Co B B Co Co B B Co Co B B Co Co B B Co Co B B Co Co B B Co Co B B Co Co B B Co Co B", "substrate_atoms": 96, "positions_from_the_learned_potential_A": [[3.06, 0.05, 7.25], [1.2, 4.62, 7.28], [4.97, 1.53, 7.28], [3.05, 3.05, 8.78], [6.12, 18.36, 8.95], [4.69, 4.71, 10.5], [1.43, 1.41, 10.51], [6.12, 3.06, 11.85], [3.06, 6.12, 11.85], [4.46, 1.66, 13.2], [1.66, 4.46, 13.2], [0.0, 0.0, 14.8], [3.06, 3.06, 14.8], [1.66, 1.66, 16.4], [4.46, 4.46, 16.4], [3.06, 0.0, 17.75], [0.0, 3.06, 17.75], [1.4, 4.72, 19.1], [4.72, 1.4, 19.1], [3.06, 3.06, 20.7], [0.0, 0.0, 20.7], [4.72, 4.72, 22.29], [1.4, 1.4, 22.29], [6.12, 3.06, 23.64], [3.06, 6.12, 23.64], [4.52, 1.58, 24.92], [1.61, 4.48, 25.18], [6.07, 0.2, 26.76], [3.06, 2.92, 26.5], [2.33, 0.97, 28.04], [4.67, 3.99, 28.12], [0.36, 2.44, 28.98], [3.06, 6.17, 7.25], [1.2, 10.75, 7.28], [4.97, 7.65, 7.28], [3.05, 9.17, 8.78], [6.12, 6.12, 8.95], [4.69, 10.83, 10.5], [1.43, 7.53, 10.51], [6.12, 9.18, 11.85], [3.06, 12.24, 11.85], [4.46, 7.78, 13.2], [1.66, 10.58, 13.2], [0.0, 6.12, 14.8], [3.06, 9.18, 14.8], [1.66, 7.78, 16.4], [4.46, 10.58, 16.4], [3.06, 6.12, 17.75], [0.0, 9.18, 17.75], [1.4, 10.84, 19.1], [4.72, 7.52, 19.1], [3.06, 9.18, 20.7], [0.0, 6.12, 20.7], [4.72, 10.84, 22.29], [1.4, 7.52, 22.29], [6.12, 9.18, 23.64], [3.06, 12.24, 23.64], [4.42, 7.83, 25.18], [1.54, 10.69, 24.94], [4.93, 6.83, 27.89], [2.96, 9.42, 26.56], [1.78, 8.01, 28.3], [4.25, 10.95, 28.17], [5.67, 9.07, 28.99], [3.06, 12.29, 7.25], [1.2, 16.87, 7.28], [4.97, 13.77, 7.28], [3.05, 15.29, 8.78], [6.12, 12.24, 8.95], [4.69, 16.95, 10.5], [1.43, 13.65, 10.51], [6.12, 15.3, 11.85], [3.06, 18.36, 11.85], [4.46, 13.9, 13.2], [1.66, 16.71, 13.2], [0.0, 12.24, 14.8], [3.06, 15.3, 14.8], [1.66, 13.9, 16.4], [4.46, 16.71, 16.4], [3.06, 12.24, 17.75], [0.0, 15.3, 17.75], [1.4, 16.96, 19.1], [4.72, 13.64, 19.1], [3.06, 15.3, 20.7], [0.0, 12.24, 20.7], [4.72, 16.96, 22.29], [1.4, 13.64, 22.29], [6.12, 15.3, 23.64], [3.06, 18.36, 23.64], [4.42, 13.99, 24.87], [1.59, 16.76, 24.99], [5.98, 12.38, 26.52], [3.14, 15.44, 26.5], [2.0, 13.64, 27.82], [4.88, 16.32, 28.5], [0.83, 15.01, 29.5], [2.33, 4.98, 40.72], [2.04, 7.0, 40.75], [4.07, 5.76, 40.0], [4.45, 3.71, 40.0], [1.24, 7.47, 39.01], [1.62, 5.39, 38.92], [3.83, 4.07, 38.03], [3.46, 6.13, 38.03], [2.29, 5.0, 37.06], [1.9, 7.07, 37.07], [4.09, 5.75, 36.13], [4.47, 3.69, 36.13], [1.27, 7.45, 35.16], [1.65, 5.39, 35.15], [3.83, 4.07, 34.22], [3.44, 6.13, 34.23], [2.28, 5.01, 33.26], [1.87, 7.05, 33.3], [4.12, 5.72, 32.36], [4.49, 3.69, 32.28], [1.24, 7.47, 31.36], [1.68, 5.42, 31.3], [3.67, 4.09, 30.45], [3.48, 6.07, 30.51], [4.08, 7.6, 40.72], [3.79, 9.62, 40.75], [5.82, 8.39, 40.0], [0.07, 6.33, 40.0], [2.98, 10.09, 39.01], [3.36, 8.02, 38.92], [5.58, 6.69, 38.03], [5.21, 8.75, 38.03], [4.04, 7.63, 37.06], [3.65, 9.69, 37.07], [5.84, 8.37, 36.13], [0.1, 6.32, 36.13], [3.01, 10.07, 35.16], [3.4, 8.01, 35.15], [5.58, 6.7, 34.21], [5.22, 8.76, 34.23], [4.02, 7.6, 33.28], [3.71, 9.67, 33.24], [5.86, 8.42, 32.35], [0.1, 6.33, 32.23], [3.25, 9.96, 31.25], [3.27, 7.83, 31.38], [5.33, 6.87, 30.49], [4.75, 8.88, 30.78], [5.82, 10.22, 40.72], [5.54, 12.24, 40.75], [1.45, 11.01, 40.0], [1.82, 8.96, 40.0], [4.73, 12.71, 39.01], [5.11, 10.64, 38.92], [1.21, 9.32, 38.03], [0.83, 11.38, 38.03], [5.79, 10.25, 37.06], [5.4, 12.32, 37.07], [1.47, 11.0, 36.13], [1.85, 8.94, 36.13], [4.76, 12.7, 35.16], [5.14, 10.64, 35.15], [1.22, 9.33, 34.22], [0.85, 11.38, 34.2], [5.82, 10.28, 33.26], [5.41, 12.32, 33.27], [1.63, 10.97, 32.34], [1.86, 8.92, 32.33], [4.79, 12.71, 31.32], [5.33, 10.68, 31.3], [1.47, 9.41, 30.46], [0.97, 11.34, 30.53], [3.2, 15.47, 40.72], [2.91, 17.49, 40.75], [4.95, 16.26, 40.0], [5.32, 14.2, 40.0], [2.11, 17.96, 39.01], [2.49, 15.89, 38.92], [4.71, 14.56, 38.03], [4.33, 16.62, 38.03], [3.16, 15.5, 37.06], [2.78, 17.56, 37.07], [4.97, 16.24, 36.13], [5.35, 14.19, 36.13], [2.14, 17.94, 35.16], [2.52, 15.88, 35.15], [4.69, 14.57, 34.2], [4.32, 16.63, 34.21], [3.13, 15.48, 33.25], [2.79, 17.56, 33.24], [4.91, 16.28, 32.28], [5.33, 14.18, 32.25], [2.33, 17.86, 31.2], [2.44, 15.8, 31.34], [4.47, 14.55, 30.47], [3.9, 16.83, 30.57], [1.45, 12.85, 40.72], [1.16, 14.87, 40.75], [3.2, 13.63, 40.0], [3.57, 11.58, 40.0], [0.36, 15.34, 39.01], [0.74, 13.26, 38.92], [2.96, 11.94, 38.03], [2.58, 14.0, 38.03], [1.42, 12.87, 37.06], [1.03, 14.94, 37.07], [3.22, 13.62, 36.13], [3.6, 11.56, 36.13], [0.39, 15.32, 35.16], [0.77, 13.26, 35.15], [2.98, 11.93, 34.21], [2.57, 14.0, 34.21], [1.41, 12.86, 33.26], [1.0, 14.91, 33.27], [3.19, 13.58, 32.32], [3.69, 11.52, 32.24], [0.33, 15.34, 31.39], [0.77, 13.15, 31.31], [2.96, 11.92, 30.39], [2.48, 13.98, 30.47], [4.95, 18.09, 40.72], [4.66, 1.75, 40.75], [0.57, 0.52, 40.0], [0.95, 16.83, 40.0], [3.86, 2.22, 39.01], [4.24, 0.15, 38.92], [0.33, 17.19, 38.03], [6.08, 0.88, 38.03], [4.91, 18.12, 37.06], [4.53, 1.82, 37.07], [0.6, 0.5, 36.13], [0.98, 16.81, 36.13], [3.89, 2.2, 35.16], [4.27, 0.14, 35.15], [0.33, 17.19, 34.2], [6.1, 0.89, 34.21], [4.92, 18.14, 33.25], [4.56, 1.84, 33.29], [0.7, 0.53, 32.36], [0.97, 16.82, 32.3], [3.91, 2.2, 31.36], [4.38, 0.22, 31.34], [0.38, 17.38, 30.5], [6.1, 0.96, 30.56], [0.58, 2.35, 40.72], [0.29, 4.37, 40.75], [2.32, 3.14, 40.0], [2.7, 1.09, 40.0], [5.61, 4.84, 39.01], [5.99, 2.77, 38.92], [2.08, 1.45, 38.03], [1.71, 3.51, 38.03], [0.54, 2.38, 37.06], [0.15, 4.45, 37.07], [2.35, 3.13, 36.13], [2.73, 1.07, 36.13], [5.64, 4.83, 35.16], [6.02, 2.77, 35.15], [2.1, 1.45, 34.22], [1.7, 3.52, 34.22], [0.54, 2.4, 33.27], [0.17, 4.46, 33.26], [2.35, 3.13, 32.33], [2.77, 1.05, 32.28], [5.68, 4.85, 31.31], [6.01, 2.79, 31.35], [2.03, 1.51, 30.45], [1.62, 3.57, 30.52]], "relaxed_positions_A": [[3.06, 0.05, 7.25], [1.2, 4.62, 7.28], [4.97, 1.53, 7.28], [3.05, 3.05, 8.78], [6.12, 18.36, 8.95], [4.69, 4.71, 10.5], [1.43, 1.41, 10.51], [6.12, 3.06, 11.85], [3.06, 6.12, 11.85], [4.46, 1.66, 13.2], [1.66, 4.46, 13.2], [0.0, 0.0, 14.8], [3.06, 3.06, 14.8], [1.66, 1.66, 16.4], [4.46, 4.46, 16.4], [3.06, 0.0, 17.75], [0.0, 3.06, 17.75], [1.4, 4.72, 19.1], [4.72, 1.4, 19.1], [3.06, 3.06, 20.7], [0.0, 0.0, 20.7], [4.72, 4.72, 22.29], [1.4, 1.4, 22.29], [6.12, 3.06, 23.64], [3.06, 6.12, 23.64], [4.49, 1.62, 24.91], [1.58, 4.51, 25.18], [6.04, 0.21, 26.74], [3.03, 2.94, 26.5], [2.31, 0.97, 28.03], [4.7, 3.98, 28.13], [0.33, 2.37, 28.99], [3.06, 6.17, 7.25], [1.2, 10.75, 7.28], [4.97, 7.65, 7.28], [3.05, 9.17, 8.78], [6.12, 6.12, 8.95], [4.69, 10.83, 10.5], [1.43, 7.53, 10.51], [6.12, 9.18, 11.85], [3.06, 12.24, 11.85], [4.46, 7.78, 13.2], [1.66, 10.58, 13.2], [0.0, 6.12, 14.8], [3.06, 9.18, 14.8], [1.66, 7.78, 16.4], [4.46, 10.58, 16.4], [3.06, 6.12, 17.75], [0.0, 9.18, 17.75], [1.4, 10.84, 19.1], [4.72, 7.52, 19.1], [3.06, 9.18, 20.7], [0.0, 6.12, 20.7], [4.72, 10.84, 22.29], [1.4, 7.52, 22.29], [6.12, 9.18, 23.64], [3.06, 12.24, 23.64], [4.42, 7.84, 25.16], [1.54, 10.69, 24.93], [4.97, 6.86, 27.89], [2.98, 9.44, 26.56], [1.78, 8.01, 28.28], [4.26, 10.97, 28.2], [5.71, 9.13, 29.0], [3.06, 12.29, 7.25], [1.2, 16.87, 7.28], [4.97, 13.77, 7.28], [3.05, 15.29, 8.78], [6.12, 12.24, 8.95], [4.69, 16.95, 10.5], [1.43, 13.65, 10.51], [6.12, 15.3, 11.85], [3.06, 18.36, 11.85], [4.46, 13.9, 13.2], [1.66, 16.71, 13.2], [0.0, 12.24, 14.8], [3.06, 15.3, 14.8], [1.66, 13.9, 16.4], [4.46, 16.71, 16.4], [3.06, 12.24, 17.75], [0.0, 15.3, 17.75], [1.4, 16.96, 19.1], [4.72, 13.64, 19.1], [3.06, 15.3, 20.7], [0.0, 12.24, 20.7], [4.72, 16.96, 22.29], [1.4, 13.64, 22.29], [6.12, 15.3, 23.64], [3.06, 18.36, 23.64], [4.42, 13.99, 24.84], [1.58, 16.78, 25.0], [5.96, 12.35, 26.48], [3.12, 15.4, 26.47], [1.96, 13.65, 27.83], [4.84, 16.29, 28.42], [0.78, 15.01, 29.49], [2.32, 4.97, 40.73], [2.03, 6.99, 40.76], [4.06, 5.76, 40.01], [4.44, 3.71, 40.02], [1.23, 7.46, 39.02], [1.61, 5.39, 38.93], [3.82, 4.07, 38.05], [3.45, 6.13, 38.04], [2.28, 5.0, 37.08], [1.89, 7.07, 37.09], [4.09, 5.75, 36.15], [4.47, 3.69, 36.15], [1.26, 7.45, 35.18], [1.64, 5.39, 35.17], [3.83, 4.07, 34.24], [3.43, 6.12, 34.24], [2.28, 5.0, 33.26], [1.86, 7.05, 33.29], [4.13, 5.71, 32.36], [4.48, 3.68, 32.29], [1.24, 7.48, 31.36], [1.71, 5.43, 31.32], [3.67, 4.06, 30.44], [3.52, 6.05, 30.52], [4.07, 7.6, 40.73], [3.78, 9.62, 40.76], [5.81, 8.38, 40.01], [0.06, 6.33, 40.02], [2.97, 10.09, 39.02], [3.35, 8.01, 38.93], [5.57, 6.69, 38.05], [5.2, 8.75, 38.04], [4.03, 7.62, 37.08], [3.64, 9.69, 37.09], [5.83, 8.37, 36.15], [0.09, 6.31, 36.15], [3.01, 10.07, 35.18], [3.39, 8.01, 35.17], [5.58, 6.69, 34.24], [5.21, 8.76, 34.25], [4.02, 7.59, 33.3], [3.7, 9.66, 33.24], [5.85, 8.41, 32.36], [0.1, 6.33, 32.24], [3.26, 9.97, 31.26], [3.29, 7.85, 31.41], [5.36, 6.88, 30.48], [4.78, 8.86, 30.74], [5.81, 10.22, 40.73], [5.53, 12.24, 40.76], [1.44, 11.01, 40.01], [1.81, 8.95, 40.02], [4.72, 12.71, 39.02], [5.1, 10.64, 38.93], [1.2, 9.31, 38.05], [0.82, 11.37, 38.04], [5.78, 10.25, 37.08], [5.39, 12.31, 37.09], [1.46, 10.99, 36.15], [1.84, 8.94, 36.15], [4.75, 12.69, 35.18], [5.13, 10.63, 35.17], [1.22, 9.32, 34.24], [0.83, 11.39, 34.22], [5.82, 10.27, 33.27], [5.38, 12.33, 33.26], [1.6, 10.96, 32.36], [1.86, 8.91, 32.35], [4.77, 12.72, 31.31], [5.31, 10.67, 31.31], [1.51, 9.4, 30.45], [0.96, 11.31, 30.52], [3.19, 15.47, 40.73], [2.9, 17.49, 40.76], [4.94, 16.26, 40.01], [5.31, 14.2, 40.02], [2.1, 17.96, 39.02], [2.48, 15.88, 38.93], [4.7, 14.56, 38.05], [4.32, 16.62, 38.04], [3.16, 15.49, 37.08], [2.77, 17.56, 37.09], [4.96, 16.24, 36.15], [5.34, 14.18, 36.15], [2.13, 17.94, 35.18], [2.51, 15.88, 35.17], [4.69, 14.56, 34.23], [4.31, 16.63, 34.22], [3.13, 15.47, 33.26], [2.77, 17.56, 33.24], [4.89, 16.26, 32.3], [5.33, 14.17, 32.26], [2.3, 17.87, 31.21], [2.45, 15.81, 31.37], [4.46, 14.55, 30.47], [3.93, 16.79, 30.56], [1.44, 12.84, 40.73], [1.15, 14.86, 40.76], [3.19, 13.63, 40.01], [3.56, 11.58, 40.02], [0.35, 15.33, 39.02], [0.73, 13.26, 38.93], [2.95, 11.94, 38.05], [2.57, 14.0, 38.04], [1.41, 12.87, 37.08], [1.02, 14.94, 37.09], [3.21, 13.62, 36.15], [3.59, 11.56, 36.15], [0.38, 15.32, 35.18], [0.76, 13.26, 35.17], [2.97, 11.93, 34.24], [2.55, 14.0, 34.22], [1.4, 12.85, 33.26], [0.97, 14.91, 33.26], [3.18, 13.58, 32.33], [3.68, 11.53, 32.26], [0.31, 15.36, 31.38], [0.78, 13.13, 31.31], [2.94, 11.9, 30.38], [2.43, 14.0, 30.49], [4.94, 18.09, 40.73], [4.65, 1.75, 40.76], [0.57, 0.51, 40.01], [0.94, 16.82, 40.02], [3.85, 2.22, 39.02], [4.23, 0.14, 38.93], [0.32, 17.18, 38.05], [6.07, 0.88, 38.04], [4.9, 18.12, 37.08], [4.52, 1.82, 37.09], [0.59, 0.5, 36.15], [0.97, 16.81, 36.15], [3.88, 2.2, 35.18], [4.26, 0.14, 35.17], [0.32, 17.18, 34.23], [6.07, 0.89, 34.23], [4.92, 18.12, 33.26], [4.52, 1.83, 33.27], [0.67, 0.53, 32.37], [0.97, 16.82, 32.31], [3.9, 2.18, 31.34], [4.34, 0.17, 31.35], [0.38, 17.36, 30.52], [6.04, 0.95, 30.6], [0.57, 2.35, 40.73], [0.28, 4.37, 40.76], [2.31, 3.14, 40.01], [2.69, 1.08, 40.02], [5.6, 4.84, 39.02], [5.98, 2.77, 38.93], [2.07, 1.44, 38.05], [1.7, 3.5, 38.04], [0.53, 2.38, 37.08], [0.14, 4.44, 37.09], [2.34, 3.12, 36.15], [2.72, 1.07, 36.15], [5.63, 4.82, 35.18], [6.01, 2.76, 35.17], [2.09, 1.45, 34.24], [1.69, 3.52, 34.24], [0.53, 2.39, 33.28], [0.16, 4.47, 33.24], [2.34, 3.13, 32.35], [2.76, 1.04, 32.3], [5.68, 4.85, 31.3], [6.01, 2.79, 31.35], [2.05, 1.51, 30.45], [1.62, 3.58, 30.56]], "largest_force_eV_per_A": 0.04}, "notes_on_the_results": {"known_limit": "Against measurements of liquid metals on crystals with a gap, this method's works of separation did worse than predicting no change. They are those of ideal, clean faces, and can be many times the measured ones, above all on diamond, SiC and nitrides. Our DFT code often warns that a k-mesh, which is shifted off Γ, lacks the crystal's symmetry. For 107 bulk crystals with that warning, the HSE06 gaps were within 0.1 eV of VASP's. Its effect on the slabs is untested. ", "warnings": ["Cu₂HgSiTe₄'s bare levels, and so the dipole, are those of its partly filled plane, and may be far from a real surface's. So may the line-up, where the crystals hardly bond.", "The joined cell has rearranged, moving an atom of Hg in Cu₂HgSiTe₄ by 1.9 Å, and another search could end elsewhere.", "Alone, the slab of Cu₂HgSiTe₄ has rearranged, moving an atom of Cu by 1.3 Å. Its bare levels are that slab's, and the work is measured against it."]}, "run_times": ["structure search with the learned potential PET-MAD and D3 (264 atoms): 681 s on 16 vCPUs (AMD EPYC).", "r²SCAN+rVV10 potentials and edges of a bulk crystal in our DFT code (8 atoms): 10 s on 16 vCPUs (AMD EPYC).", "HSE06 band edges of a bulk crystal in our DFT code (8 atoms): 24 s on 16 vCPUs (AMD EPYC).", "r²SCAN+rVV10 relaxation of a slab in our DFT code, 6 runs (96 to 264 atoms): 396 to 5,283 s each on 16 vCPUs (Intel Xeon).", "r²SCAN+rVV10 single point of a slab in our DFT code, 2 runs (264 atoms): 745 to 1,080 s each on 60 vCPUs (Intel Xeon).", "r²SCAN+rVV10 single point of a slab in our DFT code, 3 runs (96 to 168 atoms): 117 to 232 s each on 16 vCPUs (AMD EPYC, Intel Xeon)."]}